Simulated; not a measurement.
{"material": "P2₁/c MoO₂(10-1) on Fd-3m Co₃O₄(111)", "family": "metals on semiconductors and insulators", "design": {"substrate": "Co3O4", "film": "MoO2", "fit": 1}, "method": "Our DFT code. r²SCAN+rVV10 with PAW at 480 eV and a dipole correction, on two stoichiometric slabs that meet at one interface, in vacuum. A metal's slab is about 12 Å thick, and another's about 18 to 22 Å, or less in the densest crystals. The learned potential PET-MAD, with D3, thins the strained film, relaxes each slab's far face, and searches the placings of a few stored endings. It moves a magnetic metal, and some other magnets, only as a whole, and those thin as a usual metal does. For up to three pairs of endings, DFT then relaxes up to 6 Å on each side of the interface, with the rest of the film rigid, and the same atoms of each slab alone. The values are those of the pair with the highest work of separation less the cost of its two cuts, which is the potential's less what the bare slabs gain in DFT. Band edges are the unstrained bulk crystals' in HSE06, plus spin–orbit shifts from r²SCAN in VASP where an element is as heavy as Cu (in a magnet, only with Se, Br, Te or I). They are lined up by the atoms' potentials in each slab's middle, and followed to the interface along any field there. Where a metal's carriers enter r²SCAN's own bands, they are read just behind the relaxed atoms. The crystals were relaxed once beforehand in VASP's r²SCAN+rVV10, and PET-MAD ranked their faces.", "check_against_measurements": {"summary": "The barriers were compared with published measurements on 249 pairs, whatever face was measured and with a pair's two barriers related by its measured gap, and were 0.45 eV off for electrons and 0.53 for holes (root mean square), with the largest misses on wide gaps. Their differences between two substrates under one metal beat predicting none, though for electrons only narrowly without the gaps of over 5 eV, but those between two metals on one substrate didn't: they were 0.44 eV off against 0.38, though 70% of those measured at 0.2 eV or more had the right sign. The works were compared with those of 62 pairs, mostly from liquid drops on ceramics or glass and then raised by 28% (the median by which the solid metals' calculated surface energies exceed their liquids' measured surface tensions), and were 0.76 J/m² too high on average, most of all on nitrides, SiC and diamond, and their differences were worse than predicting none (1.04 against 0.54 J/m²). The dipole is unchecked. Where two metals' barriers were calculated to differ by 0.65 eV or more, the measured difference was typically a third of that, so a ranking of metals is the calculation's, and may not hold in real contacts. The 25 electron barriers that were calculated at 0.6 eV or less, with 1.5 eV or more for holes, were 0.5 eV too low on average. About a fifth of the library was added after this comparison: most of its magnets, ordered alloys and semimetals, every crystal of over 24 atoms, and those with Pr, Nd or a noble gas. Eleven electron barriers with those metals, seven of them Cr's, were then 0.77 eV off, or 0.43 without Cr on BN, which was 2.2 eV too low. Three more were stopped unfinished.", "properties": {"electron barrier": {"bar": "missed, with an error in a change of substrate of 0.63 eV, against a bar of 0.40 and 1.31 for predicting no change", "least_change_taken_as_resolved": "0.65 eV"}, "hole barrier": {"bar": "missed, with an error in a change of substrate of 0.80 eV, against a bar of 0.40 and 1.71 for predicting no change", "least_change_taken_as_resolved": "0.8 eV"}}, "failed": {"a barrier's change between two metals on one substrate": "an error of 0.44 eV, against a bar of 0.40 and 0.38 for predicting no change", "work of separation": "an error in a change of 1.04 J/m², against a bar of 0.45 and 0.54 for predicting no change"}}, "known_limit": "Against measurements of liquid metals on crystals with a gap, this method's works of separation did worse than predicting no change. They are those of ideal, clean faces, and can be many times the measured ones, above all on diamond, SiC and nitrides. Our DFT code often warns that a k-mesh, which is shifted off Γ, lacks the crystal's symmetry. For 107 bulk crystals with that warning, the HSE06 gaps were within 0.1 eV of VASP's. Its effect on the slabs is untested.", "no_result": "The electrons did not reach self-consistency.", "run_times": ["structure search with the learned potential PET-MAD and D3 (200 atoms): 265 s on 16 vCPUs (AMD EPYC).", "r²SCAN+rVV10 potentials and edges of a bulk crystal in our DFT code (14 atoms): 15 s on 16 vCPUs (AMD EPYC).", "HSE06 band edges of a bulk crystal in our DFT code (14 atoms): 31 s on 16 vCPUs (AMD EPYC).", "r²SCAN+rVV10 relaxation of a slab in our DFT code (200 atoms): 3,907 s on 60 vCPUs (AMD EPYC).", "r²SCAN+rVV10 relaxation of a slab in our DFT code, with no result: 30,521 s on 60 vCPUs (Intel Xeon).", "r²SCAN+rVV10 relaxation of a slab in our DFT code, 2 runs (60 to 140 atoms): 104 to 2,350 s each on 16 vCPUs (AMD EPYC, Intel Xeon).", "r²SCAN+rVV10 single point of a slab in our DFT code (140 atoms): 981 s on 60 vCPUs (Intel Xeon).", "r²SCAN+rVV10 single point of a slab in our DFT code (60 atoms): 32 s on 16 vCPUs (Intel Xeon)."]}